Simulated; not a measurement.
{"material": "Cm InGa₃N₄(010) [wurtzite (11-20)] on I4/m CsAgO(100)", "family": "junctions of semiconductors and insulators", "design": {"substrate": "CsAgO", "film": "InGa3N4", "fit": 1}, "method": "One abrupt interface between two stoichiometric slabs in vacuum, at 0 K, with the film strained to the substrate. Indices are on the axes of each space group's standard setting. Each crystal was relaxed beforehand in r²SCAN+rVV10 in VASP. The learned potential PET-MAD ranked its faces and endings, and with D3 chose the arrangement, and but for magnetic metals and some other magnets set the film's thinning and inner displacements and each slab's far face, which DFT holds as they are. r²SCAN+rVV10 in our DFT code (PAW, 480 eV, dipole correction) relaxed up to 6 Å on each side of the interface, and the same atoms of each slab alone, for up to three pairs of endings. The values are those of the pair with the highest work of separation less the cost of its two cuts, which is the potential's less what the bare slabs gain in DFT. Band edges are those of the unstrained bulk crystals in HSE06, plus any spin–orbit shift from r²SCAN in VASP, lined up by the atoms' potentials in each slab's middle, and followed to the interface along any field there.", "check_against_measurements": {"summary": "The valence offsets were compared with published measurements on 103 pairs, whatever face was measured, and the conduction offsets on 40, many of them derived from measured gaps. They were 0.91 and 0.93 eV off (root mean square). Half of the valence offsets were within 0.38 eV, but 19 missed by over 1 eV, and the worst by 3.9 eV. Sorted afterwards, those with a face that is said to be made neutral by a partly filled plane, or with a warning of a field, did no better than predicting no change, and those with a gap of over 6 eV were about 1.2 eV off. The work and the dipole are unchecked. About a fifth of the library was added after this comparison: most of its magnets, ordered alloys and semimetals, every crystal of over 24 atoms, and those with Pr, Nd or a noble gas.", "properties": {"valence offset": {"bar": "missed, with a mean error in a change of 0.92 eV, against a bar of 0.35 and 1.76 for predicting no change", "least_change_taken_as_resolved": "0.95 eV"}, "conduction offset": {"bar": "missed, with a mean error in a change of 0.70 eV, against a bar of 0.35 and 1.42 for predicting no change", "least_change_taken_as_resolved": "0.95 eV"}}}, "known_limit": "Our DFT code often warns that a k-mesh, which is shifted off Γ, lacks the crystal's symmetry. For 107 bulk crystals with that warning, the HSE06 gaps were within 0.1 eV of VASP's. Its effect on the slabs is untested.", "warnings": ["InGa₃N₄ is a small ordered cell, which stands for a crystal whose mixed atoms are usually disordered. Its gap and band edges may differ from a random one's by a few tenths of an eV.", "Nothing tests how far the two crystals would react in time, or whether this interface could be grown. Other faces, endings or oxygen contents can give very different values."], "substrate": {"formula": "CsAgO", "space_group": "I4/m", "lattice_lengths_A": [10.12, 10.12, 6.149], "face": "(100)", "cells_in_the_ending": 1, "outer_planes_before_relaxing": "CsO, Ag₂ at 1.6 Å", "on_the_relaxed_bare_face": "each element's outermost atom lies at a depth of 0.0 Å for Cs, 0.4 Å for O and 1.8 Å for Ag", "hse06_gap_eV": 2.73, "r2scan_rvv10_gap_without_spin_orbit_coupling_eV": 1.8, "spin_orbit_coupling_included": true, "bare_ionisation_energy_eV": 3.75, "bare_electron_affinity_eV": 1.02}, "film": {"formula": "InGa3N4", "space_group": "Cm", "lattice_lengths_A": [12.058, 3.263, 5.677], "face": "(010)", "cells_in_the_ending": 1, "outer_planes_before_relaxing": "InGa₃N₄, InGa₃N₄ at 1.6 Å", "on_the_relaxed_bare_face": "each element's outermost atom lies at a depth of 0.0 Å for N, 0.1 Å for In and 0.4 Å for Ga", "note": "The lattice lengths are the unstrained crystal's, and the bare levels the strained film's.", "hse06_gap_eV": 2.19, "r2scan_rvv10_gap_without_spin_orbit_coupling_eV": 1.36, "spin_orbit_coupling_included": true, "bare_ionisation_energy_eV": 6.21, "bare_electron_affinity_eV": 4.02}, "fit": "2 cells of InGa₃N₄(010) on 2 of CsAgO(100), with [100] along [01-1], in 124.5 Å² and 320 atoms; the film is strained by +4.9% and −2.0% in the plane and −1.0% along its normal", "values": {"valence_offset_eV": -0.85, "conduction_offset_eV": -1.39, "work_of_separation_J_per_m2": 0.44, "shortest_distance_across_A": 2.07, "interface_dipole_eV": 1.61, "alignment": "staggered (type II), with the lower conduction edge in InGa₃N₄ and the higher valence edge in CsAgO"}, "standard_errors": {}, "definitions": {"valence_offset_eV": "The film's valence edge less the substrate's.", "conduction_offset_eV": "The film's conduction edge less the substrate's.", "work_of_separation_J_per_m2": "The energy to part the interface into two relaxed slabs, with the film still strained.", "shortest_distance_across_A": "The shortest distance between an atom of the substrate and one of the film.", "interface_dipole_eV": "How far joining raises the film's levels against the substrate's, from where a common vacuum level puts them."}, "search": ["the learned potential PET-MAD, with D3's dispersion, relaxed 32 placings, and has a work of separation of 0.44 J/m² for this one", "CsAgO ends, before relaxing and in one cell of its face, in CsO, Ag₂ at 1.6 Å", "InGa₃N₄ ends, before relaxing and in one cell of its face, in InGa₃N₄, InGa₃N₄ at 1.6 Å", "InGa₃N₄'s indices are on its ordered cell's axes, and its (010) is the (11-20) face of its parent wurtzite"], "other_endings": [], "bonding": "shortest distance across 2.07 Å (In–O, the film's atom first); contacts within 1.17 times their covalent radii and 0.7 Å of both atoms' shortest: In–O 0.8 per nm² at 2.07 Å, N–Cs 3.2 per nm² at 3.07–3.44 Å, Ga–Cs 1.6 per nm² at 3.38–3.48 Å", "structure": {"cell_A": [[6.149, 10.12, 0.0], [-6.149, 10.12, 0.0], [0.0, 0.0, 60.48]], "symbols": "Cs O Ag Ag O Cs Cs O Ag Ag Cs O O Cs Ag Ag O Cs Cs O Ag Ag Cs O O Cs Ag Ag O Cs Cs O Ag Ag Cs O O Cs Ag Ag O Cs Cs O Ag Ag O Cs Cs O Ag Ag O Cs Cs O Ag Ag Cs O O Cs Ag Ag O Cs Cs O Ag Ag Cs O O Cs Ag Ag O Cs Cs O Ag Ag Cs O O Cs Ag Ag O Cs Cs O Ag Ag O Cs In Ga Ga Ga N N N N In Ga Ga Ga N N N N In Ga Ga Ga N N N N In Ga Ga Ga N N N N In Ga Ga Ga N N N N In Ga Ga Ga N N N N In Ga Ga Ga N N N N In Ga Ga Ga N N N N In Ga Ga Ga N N N N In Ga Ga Ga N N N N In Ga Ga Ga N N N N In Ga Ga Ga N N N N In Ga Ga Ga N N N N In Ga Ga Ga N N N N In Ga Ga Ga N N N N In Ga Ga Ga N N N N In Ga Ga Ga N N N N In Ga Ga Ga N N N N In Ga Ga Ga N N N N In Ga Ga Ga N N N N In Ga Ga Ga N N N N In Ga Ga Ga N N N N In Ga Ga Ga N N N N In Ga Ga Ga N N N N In Ga Ga Ga N N N N In Ga Ga Ga N N N N In Ga Ga Ga N N N N In Ga Ga Ga N N N N", "substrate_atoms": 96, "positions_from_the_learned_potential_A": [[-3.07, 15.17, 7.7], [-0.0, 5.06, 8.19], [-0.0, 6.53, 9.6], [0.0, 3.6, 9.6], [-0.0, 7.93, 11.08], [3.07, 8.15, 11.03], [-3.07, 12.08, 11.03], [-0.0, 2.19, 11.08], [-0.0, 6.51, 12.53], [-0.0, 13.74, 12.53], [0.0, 10.12, 12.91], [3.07, 10.11, 13.17], [-0.01, 15.18, 13.97], [3.07, 5.07, 14.08], [-3.07, 11.56, 14.62], [3.07, 8.67, 14.63], [-3.07, 13.01, 16.07], [-0.0, 13.18, 16.07], [0.0, 7.06, 16.08], [3.07, 7.23, 16.09], [-3.07, 11.57, 17.52], [3.07, 8.68, 17.53], [-3.07, 15.17, 18.08], [0.0, 5.05, 18.24], [-3.07, 10.13, 18.97], [-0.0, 10.13, 19.14], [-0.0, 6.5, 19.68], [0.0, 3.61, 19.69], [-0.0, 7.95, 21.13], [3.07, 8.12, 21.13], [-3.07, 12.12, 21.14], [0.0, 2.17, 21.15], [0.0, 6.51, 22.58], [-0.0, 13.74, 22.59], [-0.01, 10.12, 23.12], [3.07, 10.11, 23.17], [-0.01, 15.19, 24.05], [-3.07, 15.03, 24.34], [-3.01, 11.5, 24.88], [3.06, 8.62, 24.57], [-2.94, 12.86, 26.39], [0.05, 13.31, 26.23], [-0.03, 6.97, 26.25], [3.05, 7.16, 25.99], [-3.24, 11.51, 27.89], [3.03, 8.63, 27.4], [-3.63, 10.01, 29.29], [0.13, 10.29, 28.9], [3.07, 15.17, 7.7], [-0.0, 15.18, 8.19], [-0.0, 16.65, 9.6], [0.0, 13.72, 9.6], [-0.0, 18.05, 11.08], [-3.08, 8.15, 11.03], [3.08, 12.08, 11.03], [-0.0, 12.31, 11.08], [-0.0, 16.63, 12.53], [-0.0, 3.62, 12.53], [0.0, 20.24, 12.91], [-3.08, 10.11, 13.17], [-0.01, 5.06, 13.97], [-3.07, 5.07, 14.08], [3.07, 11.56, 14.62], [-3.07, 8.67, 14.63], [3.07, 13.01, 16.07], [-0.0, 3.06, 16.07], [0.0, 17.18, 16.08], [-3.07, 7.23, 16.09], [3.07, 11.57, 17.52], [-3.07, 8.68, 17.53], [3.07, 15.17, 18.08], [0.0, 15.17, 18.24], [3.07, 10.13, 18.97], [-0.0, 0.01, 19.14], [0.0, 16.62, 19.68], [0.0, 13.73, 19.69], [0.0, 18.07, 21.13], [-3.07, 8.12, 21.13], [3.07, 12.12, 21.14], [0.0, 12.29, 21.15], [0.0, 16.64, 22.58], [-0.0, 3.62, 22.59], [-6.13, 10.12, 23.12], [-3.08, 10.13, 23.36], [0.01, 5.07, 24.05], [-3.07, 5.17, 24.26], [3.11, 11.61, 24.56], [-3.07, 8.69, 24.82], [3.16, 13.09, 25.95], [0.03, 3.09, 26.23], [-0.04, 17.16, 26.2], [-3.06, 7.27, 26.28], [3.11, 11.65, 27.38], [-3.29, 8.57, 27.83], [3.0, 10.15, 28.69], [5.75, 10.05, 29.53], [-0.12, 14.65, 52.61], [3.06, 14.53, 52.33], [-1.55, 6.93, 52.35], [-1.5, 11.97, 52.27], [1.62, 15.71, 52.56], [-1.46, 5.13, 52.78], [-3.07, 12.98, 52.43], [0.19, 12.6, 52.62], [-0.24, 4.53, 51.15], [-3.08, 14.28, 51.0], [-1.78, 17.23, 51.08], [1.59, 16.83, 51.02], [-1.44, 10.58, 50.94], [-1.45, 15.33, 51.11], [-0.0, 18.16, 51.01], [-2.78, 7.54, 51.0], [-0.26, 14.71, 49.42], [3.07, 14.29, 49.36], [-1.73, 7.08, 49.37], [-1.46, 11.77, 49.35], [1.63, 15.71, 49.38], [-1.43, 5.17, 49.45], [-3.04, 13.09, 49.36], [0.3, 12.64, 49.41], [-0.24, 4.59, 47.78], [-3.07, 14.27, 47.78], [-1.75, 17.22, 47.78], [1.62, 16.82, 47.78], [-1.42, 10.64, 47.78], [-1.45, 15.31, 47.78], [0.02, 18.14, 47.78], [-2.77, 7.58, 47.78], [-0.24, 14.71, 46.17], [3.08, 14.27, 46.17], [-1.75, 7.1, 46.17], [-1.45, 11.76, 46.17], [1.65, 15.7, 46.17], [-1.45, 5.19, 46.17], [-3.06, 13.08, 46.17], [0.3, 12.64, 46.17], [-0.24, 4.59, 44.55], [-3.07, 14.27, 44.55], [-1.75, 17.22, 44.55], [1.62, 16.82, 44.55], [-1.42, 10.64, 44.55], [-1.45, 15.31, 44.55], [0.02, 18.14, 44.55], [-2.77, 7.58, 44.55], [-0.24, 14.71, 42.94], [3.08, 14.27, 42.94], [-1.75, 7.1, 42.94], [-1.45, 11.76, 42.94], [1.65, 15.7, 42.94], [-1.45, 5.19, 42.94], [-3.06, 13.08, 42.94], [0.3, 12.64, 42.94], [-0.24, 4.59, 41.32], [-3.07, 14.27, 41.32], [-1.75, 17.22, 41.32], [1.62, 16.82, 41.32], [-1.42, 10.64, 41.32], [-1.45, 15.31, 41.32], [0.02, 18.14, 41.32], [-2.77, 7.58, 41.32], [-0.24, 14.71, 39.71], [3.08, 14.27, 39.71], [-1.75, 7.1, 39.71], [-1.45, 11.76, 39.7], [1.65, 15.7, 39.7], [-1.45, 5.19, 39.71], [-3.06, 13.08, 39.71], [0.3, 12.64, 39.71], [-0.24, 4.59, 38.09], [-3.07, 14.27, 38.09], [-1.75, 17.22, 38.09], [1.62, 16.82, 38.09], [-1.42, 10.64, 38.09], [-1.45, 15.31, 38.09], [0.02, 18.14, 38.09], [-2.77, 7.58, 38.09], [-0.24, 14.71, 36.47], [3.08, 14.27, 36.47], [-1.75, 7.1, 36.47], [-1.45, 11.76, 36.47], [1.65, 15.7, 36.47], [-1.45, 5.19, 36.47], [-3.06, 13.08, 36.47], [0.3, 12.64, 36.47], [-0.26, 4.59, 34.83], [-3.08, 14.29, 34.9], [-1.73, 17.21, 34.9], [1.62, 16.84, 34.92], [-1.45, 10.65, 34.88], [-1.43, 15.3, 34.81], [0.03, 18.17, 34.88], [-2.78, 7.59, 34.87], [-0.24, 14.67, 33.11], [3.05, 14.32, 33.27], [-1.81, 7.13, 33.19], [-1.5, 11.78, 33.24], [1.62, 15.68, 33.3], [-1.46, 5.22, 33.14], [-3.09, 13.1, 33.24], [0.28, 12.63, 33.29], [-0.13, 4.56, 31.64], [-3.1, 14.54, 31.93], [-1.55, 17.04, 31.91], [1.61, 17.08, 31.98], [-1.41, 10.66, 31.71], [-1.46, 15.25, 31.47], [-0.0, 18.06, 31.79], [-2.87, 7.62, 31.67], [2.96, 9.59, 52.61], [-0.02, 19.59, 52.33], [-4.62, 11.99, 52.35], [1.57, 6.91, 52.27], [4.7, 10.65, 52.56], [-4.53, 10.19, 52.78], [0.01, 7.92, 52.43], [3.26, 7.54, 52.62], [-3.31, 9.59, 51.15], [-0.0, 9.22, 51.0], [1.29, 12.17, 51.08], [4.67, 11.77, 51.02], [1.63, 5.52, 50.94], [1.62, 10.27, 51.11], [3.07, 13.1, 51.01], [0.3, 2.48, 51.0], [2.82, 9.65, 49.42], [-0.0, 19.35, 49.36], [-4.81, 12.14, 49.37], [1.62, 6.71, 49.35], [4.71, 10.65, 49.38], [-4.5, 10.23, 49.45], [0.03, 8.03, 49.36], [3.38, 7.58, 49.41], [-3.31, 9.65, 47.78], [0.0, 9.21, 47.78], [1.32, 12.16, 47.78], [4.7, 11.76, 47.78], [1.65, 5.58, 47.78], [1.62, 10.25, 47.78], [3.09, 13.08, 47.78], [0.3, 2.52, 47.78], [2.84, 9.65, 46.17], [0.0, 19.33, 46.17], [-4.83, 12.16, 46.17], [1.62, 6.7, 46.17], [4.72, 10.64, 46.17], [-4.53, 10.25, 46.17], [0.02, 8.02, 46.17], [3.38, 7.58, 46.17], [-3.31, 9.65, 44.55], [0.0, 9.21, 44.55], [1.32, 12.16, 44.55], [4.7, 11.76, 44.55], [1.65, 5.58, 44.55], [1.62, 10.25, 44.55], [3.09, 13.08, 44.55], [0.3, 2.52, 44.55], [2.84, 9.65, 42.94], [0.0, 19.33, 42.94], [-4.83, 12.16, 42.94], [1.62, 6.7, 42.94], [4.72, 10.64, 42.94], [-4.53, 10.25, 42.94], [0.02, 8.02, 42.94], [3.38, 7.58, 42.94], [-3.31, 9.65, 41.32], [0.0, 9.21, 41.32], [1.32, 12.16, 41.32], [4.7, 11.76, 41.32], [1.65, 5.58, 41.32], [1.62, 10.25, 41.32], [3.09, 13.08, 41.32], [0.3, 2.52, 41.32], [2.84, 9.65, 39.71], [0.0, 19.33, 39.71], [-4.83, 12.16, 39.71], [1.62, 6.7, 39.7], [4.72, 10.64, 39.7], [-4.53, 10.25, 39.71], [0.02, 8.02, 39.71], [3.38, 7.58, 39.71], [-3.31, 9.65, 38.09], [0.0, 9.21, 38.09], [1.32, 12.16, 38.09], [4.7, 11.76, 38.09], [1.65, 5.58, 38.09], [1.62, 10.25, 38.09], [3.09, 13.08, 38.09], [0.3, 2.52, 38.09], [2.84, 9.65, 36.47], [0.0, 19.33, 36.47], [-4.83, 12.16, 36.47], [1.62, 6.7, 36.47], [4.72, 10.64, 36.47], [-4.53, 10.25, 36.47], [0.02, 8.02, 36.47], [3.38, 7.58, 36.47], [-3.35, 9.67, 34.76], [-0.01, 9.24, 34.94], [1.34, 12.15, 34.91], [4.7, 11.77, 34.92], [1.63, 5.58, 34.88], [1.64, 10.24, 34.81], [3.1, 13.1, 34.89], [0.31, 2.52, 34.84], [2.84, 9.58, 33.12], [0.03, 19.36, 33.24], [-4.86, 12.16, 33.15], [1.59, 6.71, 33.26], [4.7, 10.59, 33.31], [-4.49, 10.27, 33.03], [-0.01, 8.0, 33.32], [3.37, 7.54, 33.26], [-3.21, 9.68, 31.31], [-0.06, 9.46, 32.11], [1.5, 11.99, 31.98], [4.59, 12.04, 32.06], [1.63, 5.6, 31.7], [1.55, 10.18, 31.56], [3.03, 13.01, 31.84], [0.14, 2.49, 31.62]], "relaxed_positions_A": [[-3.07, 15.17, 7.7], [-0.0, 5.06, 8.19], [-0.0, 6.53, 9.6], [0.0, 3.6, 9.6], [-0.0, 7.93, 11.08], [3.07, 8.15, 11.03], [-3.07, 12.08, 11.03], [-0.0, 2.19, 11.08], [-0.0, 6.51, 12.53], [-0.0, 13.74, 12.53], [0.0, 10.12, 12.91], [3.07, 10.11, 13.17], [-0.01, 15.18, 13.97], [3.07, 5.07, 14.08], [-3.07, 11.56, 14.62], [3.07, 8.67, 14.63], [-3.07, 13.01, 16.07], [0.0, 13.18, 16.07], [0.0, 7.06, 16.08], [3.07, 7.23, 16.09], [-3.07, 11.57, 17.52], [3.07, 8.68, 17.53], [-3.07, 15.17, 18.08], [0.0, 5.05, 18.24], [-3.07, 10.13, 18.97], [0.0, 10.13, 19.14], [0.0, 6.5, 19.68], [0.0, 3.61, 19.69], [0.0, 7.95, 21.13], [3.07, 8.12, 21.13], [-3.07, 12.12, 21.14], [0.0, 2.17, 21.15], [0.0, 6.51, 22.58], [0.0, 13.74, 22.59], [-0.01, 10.12, 23.11], [3.07, 10.11, 23.16], [-0.01, 15.19, 24.05], [-3.07, 15.05, 24.36], [-3.02, 11.5, 24.87], [3.06, 8.65, 24.58], [-2.96, 12.86, 26.38], [0.05, 13.32, 26.21], [-0.0, 6.97, 26.22], [3.06, 7.19, 26.0], [-3.25, 11.5, 27.87], [3.04, 8.66, 27.41], [-3.66, 10.02, 29.28], [0.15, 10.27, 28.82], [3.07, 15.17, 7.7], [-0.0, 15.18, 8.19], [-0.0, 16.65, 9.6], [0.0, 13.72, 9.6], [-0.0, 18.05, 11.08], [-3.08, 8.15, 11.03], [3.08, 12.08, 11.03], [-0.0, 12.31, 11.08], [-0.0, 16.63, 12.53], [-0.0, 3.62, 12.53], [0.0, 20.24, 12.91], [-3.08, 10.11, 13.17], [-0.01, 5.06, 13.97], [-3.07, 5.07, 14.08], [3.07, 11.56, 14.62], [-3.07, 8.67, 14.63], [3.07, 13.01, 16.07], [0.0, 3.06, 16.07], [0.0, 17.18, 16.08], [-3.07, 7.23, 16.09], [3.07, 11.57, 17.52], [-3.07, 8.68, 17.53], [3.07, 15.17, 18.08], [0.0, 15.17, 18.24], [3.07, 10.13, 18.97], [0.0, 0.01, 19.14], [0.0, 16.62, 19.68], [0.0, 13.73, 19.69], [0.0, 18.07, 21.13], [-3.07, 8.12, 21.13], [3.07, 12.12, 21.14], [0.0, 12.29, 21.15], [0.0, 16.64, 22.58], [0.0, 3.62, 22.59], [-6.13, 10.12, 23.11], [-3.08, 10.13, 23.35], [0.01, 5.07, 24.05], [-3.07, 5.16, 24.27], [3.1, 11.6, 24.57], [-3.06, 8.7, 24.82], [3.15, 13.08, 25.96], [0.01, 3.08, 26.2], [-0.05, 17.17, 26.19], [-3.04, 7.29, 26.28], [3.1, 11.64, 27.39], [-3.28, 8.59, 27.81], [2.99, 10.16, 28.75], [5.75, 10.03, 29.42], [-0.12, 14.64, 52.6], [3.06, 14.53, 52.32], [-1.54, 6.92, 52.34], [-1.5, 11.96, 52.26], [1.63, 15.7, 52.55], [-1.45, 5.12, 52.77], [-3.06, 12.98, 52.42], [0.19, 12.59, 52.61], [-0.24, 4.52, 51.14], [-3.08, 14.28, 51.0], [-1.78, 17.23, 51.07], [1.59, 16.83, 51.01], [-1.44, 10.58, 50.93], [-1.45, 15.32, 51.1], [-0.0, 18.15, 51.0], [-2.77, 7.54, 50.99], [-0.26, 14.71, 49.41], [3.07, 14.28, 49.35], [-1.73, 7.08, 49.36], [-1.45, 11.76, 49.34], [1.64, 15.7, 49.37], [-1.42, 5.16, 49.44], [-3.04, 13.09, 49.35], [0.31, 12.63, 49.4], [-0.24, 4.58, 47.77], [-3.07, 14.26, 47.77], [-1.75, 17.21, 47.77], [1.63, 16.82, 47.77], [-1.42, 10.63, 47.77], [-1.45, 15.31, 47.77], [0.02, 18.14, 47.77], [-2.77, 7.58, 47.77], [-0.24, 14.7, 46.16], [3.08, 14.26, 46.16], [-1.75, 7.09, 46.16], [-1.45, 11.76, 46.16], [1.65, 15.69, 46.16], [-1.45, 5.19, 46.16], [-3.05, 13.08, 46.16], [0.31, 12.64, 46.16], [-0.24, 4.58, 44.54], [-3.07, 14.26, 44.54], [-1.75, 17.21, 44.54], [1.63, 16.82, 44.54], [-1.42, 10.63, 44.54], [-1.45, 15.31, 44.54], [0.02, 18.14, 44.54], [-2.77, 7.58, 44.54], [-0.24, 14.7, 42.93], [3.08, 14.26, 42.93], [-1.75, 7.09, 42.93], [-1.45, 11.76, 42.93], [1.65, 15.69, 42.93], [-1.45, 5.19, 42.93], [-3.05, 13.08, 42.93], [0.31, 12.64, 42.93], [-0.24, 4.58, 41.31], [-3.07, 14.26, 41.31], [-1.75, 17.21, 41.31], [1.63, 16.82, 41.31], [-1.42, 10.63, 41.31], [-1.45, 15.31, 41.31], [0.02, 18.14, 41.31], [-2.77, 7.58, 41.31], [-0.24, 14.7, 39.7], [3.08, 14.26, 39.7], [-1.75, 7.09, 39.7], [-1.45, 11.76, 39.69], [1.65, 15.69, 39.69], [-1.45, 5.19, 39.7], [-3.05, 13.08, 39.7], [0.31, 12.64, 39.7], [-0.24, 4.58, 38.08], [-3.07, 14.26, 38.08], [-1.75, 17.21, 38.08], [1.63, 16.82, 38.08], [-1.42, 10.63, 38.08], [-1.45, 15.31, 38.08], [0.02, 18.14, 38.08], [-2.77, 7.58, 38.08], [-0.24, 14.7, 36.46], [3.08, 14.26, 36.47], [-1.75, 7.09, 36.46], [-1.45, 11.76, 36.46], [1.65, 15.69, 36.46], [-1.45, 5.19, 36.47], [-3.05, 13.08, 36.47], [0.31, 12.64, 36.46], [-0.26, 4.58, 34.81], [-3.08, 14.28, 34.89], [-1.73, 17.2, 34.88], [1.62, 16.83, 34.9], [-1.45, 10.64, 34.88], [-1.43, 15.29, 34.8], [0.03, 18.16, 34.87], [-2.78, 7.59, 34.87], [-0.24, 14.67, 33.09], [3.05, 14.32, 33.26], [-1.81, 7.13, 33.19], [-1.5, 11.77, 33.24], [1.62, 15.67, 33.29], [-1.46, 5.22, 33.14], [-3.09, 13.1, 33.24], [0.28, 12.63, 33.29], [-0.15, 4.56, 31.62], [-3.1, 14.53, 31.92], [-1.55, 17.04, 31.89], [1.62, 17.09, 31.98], [-1.42, 10.66, 31.71], [-1.46, 15.24, 31.45], [-0.0, 18.05, 31.79], [-2.86, 7.64, 31.68], [2.96, 9.58, 52.6], [-0.01, 19.59, 52.32], [-4.62, 11.98, 52.34], [1.58, 6.9, 52.26], [4.7, 10.64, 52.55], [-4.53, 10.18, 52.77], [0.01, 7.92, 52.42], [3.27, 7.53, 52.61], [-3.31, 9.58, 51.14], [-0.0, 9.22, 51.0], [1.3, 12.16, 51.07], [4.67, 11.77, 51.01], [1.63, 5.52, 50.93], [1.62, 10.26, 51.1], [3.07, 13.09, 51.0], [0.3, 2.48, 50.99], [2.82, 9.65, 49.41], [-0.0, 19.34, 49.35], [-4.8, 12.14, 49.36], [1.62, 6.7, 49.34], [4.71, 10.64, 49.37], [-4.5, 10.22, 49.44], [0.03, 8.03, 49.35], [3.38, 7.57, 49.4], [-3.31, 9.64, 47.77], [0.0, 9.2, 47.77], [1.32, 12.15, 47.77], [4.7, 11.76, 47.77], [1.65, 5.57, 47.77], [1.62, 10.25, 47.77], [3.1, 13.08, 47.77], [0.31, 2.52, 47.77], [2.84, 9.64, 46.16], [0.0, 19.32, 46.16], [-4.83, 12.15, 46.16], [1.63, 6.7, 46.16], [4.73, 10.63, 46.16], [-4.52, 10.25, 46.16], [0.02, 8.02, 46.16], [3.38, 7.58, 46.16], [-3.31, 9.64, 44.54], [0.0, 9.2, 44.54], [1.32, 12.15, 44.54], [4.7, 11.76, 44.54], [1.65, 5.57, 44.54], [1.62, 10.25, 44.54], [3.1, 13.08, 44.54], [0.31, 2.52, 44.54], [2.84, 9.64, 42.93], [0.0, 19.32, 42.93], [-4.83, 12.15, 42.93], [1.63, 6.7, 42.93], [4.73, 10.63, 42.93], [-4.52, 10.25, 42.93], [0.02, 8.02, 42.93], [3.38, 7.58, 42.93], [-3.31, 9.64, 41.31], [0.0, 9.2, 41.31], [1.32, 12.15, 41.31], [4.7, 11.76, 41.31], [1.65, 5.57, 41.31], [1.62, 10.25, 41.31], [3.1, 13.08, 41.31], [0.31, 2.52, 41.31], [2.84, 9.64, 39.7], [0.0, 19.32, 39.7], [-4.83, 12.15, 39.7], [1.63, 6.7, 39.69], [4.73, 10.63, 39.69], [-4.52, 10.25, 39.7], [0.02, 8.02, 39.7], [3.38, 7.58, 39.7], [-3.31, 9.64, 38.08], [0.0, 9.2, 38.08], [1.32, 12.15, 38.08], [4.7, 11.76, 38.08], [1.65, 5.57, 38.08], [1.62, 10.25, 38.08], [3.1, 13.08, 38.08], [0.31, 2.52, 38.08], [2.84, 9.64, 36.46], [0.0, 19.32, 36.47], [-4.83, 12.15, 36.46], [1.63, 6.7, 36.46], [4.73, 10.63, 36.46], [-4.52, 10.25, 36.47], [0.02, 8.02, 36.47], [3.38, 7.58, 36.46], [-3.36, 9.66, 34.74], [-0.01, 9.23, 34.93], [1.34, 12.14, 34.89], [4.7, 11.76, 34.9], [1.63, 5.57, 34.88], [1.65, 10.23, 34.81], [3.11, 13.09, 34.89], [0.31, 2.51, 34.84], [2.84, 9.58, 33.1], [0.03, 19.36, 33.23], [-4.86, 12.15, 33.15], [1.58, 6.71, 33.25], [4.7, 10.58, 33.29], [-4.5, 10.26, 33.02], [-0.0, 8.0, 33.32], [3.37, 7.53, 33.25], [-3.22, 9.7, 31.28], [-0.06, 9.47, 32.1], [1.5, 11.99, 31.95], [4.6, 12.02, 32.03], [1.62, 5.59, 31.7], [1.56, 10.18, 31.55], [3.03, 13.01, 31.84], [0.14, 2.5, 31.62]], "largest_force_eV_per_A": 0.039}, "run_times": ["structure search with the learned potential PET-MAD and D3 (320 atoms): 935 s on 16 vCPUs (AMD EPYC).", "r²SCAN+rVV10 potentials and edges of a bulk crystal in our DFT code, 2 runs (8 to 12 atoms): 8 to 13 s each on 16 vCPUs (AMD EPYC).", "HSE06 band edges of a bulk crystal in our DFT code, 2 runs (8 to 12 atoms): 9 to 19 s each on 16 vCPUs (AMD EPYC, Intel Xeon).", "r²SCAN+rVV10 relaxation of a slab in our DFT code, 3 runs (96 to 320 atoms): 164 to 1,781 s each on 16 vCPUs (AMD EPYC, Intel Xeon).", "r²SCAN+rVV10 single point of a slab in our DFT code, 3 runs (96 to 320 atoms): 57 to 637 s each on 16 vCPUs (AMD EPYC)."]}